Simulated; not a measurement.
{"property": "segregation of a dopant, solute or vacancy to a planar fault", "host": "W", "host_structure": "bcc", "fault": "top of the slip by 1/2[1 -1 1] on (1 1 0)", "guest": "Pd on a site of W", "series": ["Guests on sites of W at the top of the slip by 1/2[1 -1 1] on (1 1 0) in bcc W"], "definition": "A segregation energy is that of the cell with the guest at a site, less that with it at the reference, 10.2 Å from the fault's middle. A negative one means that the fault binds the guest. The crystal has slipped by 0.50 of the vector, where its energy is highest, so a negative one lowers the barrier to slip.", "method": "r²SCAN, with plane waves and PAW, in a fixed periodic cell of 120 sites, in which the faults lie 23 Å apart and the guest 9.0 Å from its images. The learned potential PET-MAD, which knows no charge, relaxed 15 starts, with the guest or its neighbours pushed off each site. r²SCAN relaxed every atom, from each ideal site, keeping each start's symmetry, with each atomic plane's centre held sideways. The plane waves faded out smoothly about a cutoff of 390 eV, with Gaussian smearing of 0.2 eV, and energies are taken to zero width. It was relaxed on 4×3×1 k-points, and its energy is on 7×6×2 (generalised). The DFT code's search for lower electronic states ran on each final structure, on the coarser mesh, and included magnetic ones. PBEsol and RPBE repeated the main sites as single points on r²SCAN's structures, at 360 and 360 eV. The structures were scaled by 0.995 for PBEsol and 1.009 for RPBE, which brings the pure host to that functional's own volume. There is no spin–orbit coupling, and no vibration or temperature. Neighbours are listed out to 3.35 Å, or to 1.22 times the nearest one's distance if that is more.", "known_errors": "These segregation energies haven't been checked against measurements. Wider or longer cells, or denser k-meshes, moved the energies of ten substitutional solutes in nonmagnetic elemental metals by 0.005 eV (5%) on average, and at most by 0.02. Larger cells weren't tried in compounds. A search with three times the starts and no symmetry changed one of 13 cases drawn at random, none of them an interstitial, by over 0.01 eV. That was Ni in TiN, by 0.06, which can leave its site in several directions. A metal's expansion is an estimate, corrected by the finer mesh's stress and a guessed stiffness, and can differ by 0.05 Å from its relaxed structure's.", "doubts": ["Some of these results are doubtful; see the notes after them."], "segregation_energy_on_the_site_nearest_the_fault's_middle_eV": {"r2SCAN": -1.169, "PBEsol": -1.09, "RPBE": -1.061}, "agreement": "The methods agree on the sign. They span 0.108, or 10% of their mean size.", "sites": [{"height_ang": -1.22, "segregation_energy_eV": {"r2SCAN": -1.169, "PBEsol": -1.09, "RPBE": -1.061}, "r2SCAN": {"without_the_guest": {"neighbours_ang": "6 W at 2.744, 2 W at 2.796, 4 W at 3.169", "bader_charge_e": 0.0}, "neighbours_ang": "2 W at 2.731, 2 W at 2.776, 2 W at 2.791, 2 W at 2.801, 2 W at 3.106, 2 W at 3.117", "move_off_the_site_ang": 0.04, "bader_charge_e": -0.79, "segregation_on_the_coarser_mesh_eV": -1.177}}, {"height_ang": -3.46, "segregation_energy_eV": {"r2SCAN": -0.298, "PBEsol": -0.249, "RPBE": -0.252}, "r2SCAN": {"without_the_guest": {"neighbours_ang": "2 W at 2.738, 6 W at 2.744, 2 W at 3.164, 4 W at 3.169", "bader_charge_e": 0.0}, "neighbours_ang": "3 W at 2.773, 3 W at 2.776, 2 W at 2.795, 2 W at 3.085, 2 W at 3.133, 2 W at 3.159", "move_off_the_site_ang": 0.04, "bader_charge_e": -0.78, "segregation_on_the_coarser_mesh_eV": -0.279}}, {"height_ang": -5.69, "segregation_energy_eV": {"r2SCAN": 0.037}, "r2SCAN": {"without_the_guest": {"neighbours_ang": "2 W at 2.738, 6 W at 2.744, 4 W at 3.166, 2 W at 3.169", "bader_charge_e": 0.0}, "neighbours_ang": "5 W at 2.771, 3 W at 2.776, 5 W at 3.130, 1 W at 3.139", "move_off_the_site_ang": 0.01, "bader_charge_e": -0.78, "segregation_on_the_coarser_mesh_eV": 0.055}}, {"height_ang": -7.93, "segregation_energy_eV": {"r2SCAN": 0.037}, "r2SCAN": {"without_the_guest": {"neighbours_ang": "8 W at 2.745, 6 W at 3.169", "bader_charge_e": 0.0}, "neighbours_ang": "2 W at 2.769, 5 W at 2.775, 1 W at 2.781, 3 W at 3.129, 3 W at 3.136", "move_off_the_site_ang": 0.01, "bader_charge_e": -0.78, "segregation_on_the_coarser_mesh_eV": 0.074}}, {"height_ang": -10.18, "role": "the reference", "stands_at_eV": 0.0, "r2SCAN": {"without_the_guest": {"neighbours_ang": "8 W at 2.744, 6 W at 3.169", "bader_charge_e": 0.0}, "neighbours_ang": "3 W at 2.771, 4 W at 2.776, 1 W at 2.780, 3 W at 3.128, 3 W at 3.136", "move_off_the_site_ang": 0.0, "bader_charge_e": -0.77}}], "change_in_the_fault's_energy_for_each_percent_of_those_sites_mJ_per_m2": {"about": "It's an estimate for dilute guests spread at random, with no segregation. One part sums the energies on the 6 atomic planes of W nearest the fault, and is uncertain by about 5.0, from the reference alone. The other is from the clean fault's energies in the DFT code under biaxial strains of ±2%, as each per cent changes the lattice by −0.011%, taken as alike along all axes.", "r2SCAN": -64.7, "its_parts": {"from_the_sites": -64.5, "from_the_lattice": -0.2}}, "relaxation_volume_at_the_reference_from_the_cell's_pressure_r2SCAN_ang3": -0.5, "clean_fault_r2SCAN": {"energy_mJ_per_m2": 1942, "expansion_along_the_normal_ang": 0.18, "volume_for_each_site_ang3": 16.04}, "perfect_crystal_r2SCAN": {"space_group": "Im-3m (229)", "unstrained_cell_to_which_the_indices_refer": {"a_ang": 3.169, "b_ang": 3.169, "c_ang": 3.169, "alpha": 90.0, "beta": 90.0, "gamma": 90.0}, "bulk_modulus_at_fixed_shape_and_sites_GPa": 319}, "structures_r2SCAN": {"about": "The atoms are those nearest the guest, in Å from it, with z along the fault's normal.", "cell_ang": [[7.318, -5.175, 0.0], [1.83, 10.35, 0.0], [0.457, -1.294, 22.59]], "at_a_height_of_-1.22_ang": ["Pd 0.000 0.000 0.000", "W -0.927 -1.306 -2.213", "W 0.928 1.304 -2.213", "W 2.775 -0.007 0.077", "W -2.775 0.004 0.072", "W -1.381 0.011 2.425", "W 1.379 -0.012 2.426", "W -0.933 2.638 0.038", "W 0.933 -2.643 0.035", "W -1.806 1.275 -2.181", "W 1.806 -1.277 -2.181", "W -1.792 -2.549 0.029", "W 1.794 2.550 0.029", "W 0.478 2.605 2.482", "W -0.478 -2.607 2.480", "W 2.277 -2.560 2.449", "W -2.273 2.560 2.455", "W 0.001 0.000 -4.439", "W 3.658 1.289 -2.202", "W -3.658 -1.292 -2.203", "W -0.005 3.881 -2.203", "W 0.005 -3.882 -2.204", "W 3.659 -2.584 0.009", "W 3.207 2.590 2.455", "W -3.206 -2.592 2.457", "W 4.121 0.001 2.489", "W 0.458 -1.287 4.690", "W -0.457 1.286 4.691"], "at_the_reference": ["Pd 0.000 0.000 0.000", "W -0.928 2.609 0.001", "W 0.924 1.304 -2.264", "W 2.772 -0.008 0.002", "W 0.923 1.304 2.269", "W 0.922 -2.617 0.002", "W -0.930 -1.313 -2.261", "W -2.778 -0.001 0.003", "W -0.929 -1.312 2.268", "W 1.805 2.551 0.001", "W -1.810 1.274 -2.212", "W 1.805 -1.281 -2.212", "W -1.811 -2.559 0.001", "W -1.812 1.275 2.220", "W 1.807 -1.283 2.220", "W 3.657 1.288 -2.237", "W -0.004 3.877 -2.237", "W -0.003 3.876 2.245", "W 3.657 1.289 2.245", "W -0.003 -0.003 -4.481", "W 3.656 -2.592 0.001", "W -0.002 -3.884 -2.237", "W -3.662 -1.296 -2.237", "W -0.003 -0.003 4.484", "W -0.003 -3.884 2.244", "W -3.662 -1.296 2.244"]}, "notes_on_the_results": {"doubts": ["The two farthest sites differ by 0.037 eV, or 3% of the largest energy near the fault, so the reference is that uncertain."]}, "run_times": ["r²SCAN relaxation of the perfect crystal, in the DFT code (1 atoms): 11 s on 8 vCPUs (AMD EPYC).", "r²SCAN single points of the perfect crystal, in the DFT code (10 atoms): 65 s on 8 vCPUs (AMD EPYC).", "r²SCAN relaxations and single points along a slip, in the DFT code (10 atoms): 634 s on 16 vCPUs (AMD EPYC).", "a search of a guest's sites and forms on the learned potential PET-MAD (120 atoms): 29 s on 16 vCPUs (Intel Xeon).", "r²SCAN runs of the wide cell without a guest, in the DFT code, 2 runs (120 atoms): 205 to 864 s each on 16 vCPUs (AMD EPYC).", "r²SCAN relaxation and single point of a guest at one site, in the DFT code, 5 runs (120 atoms): 1,565 to 2,767 s each on 16 vCPUs (AMD EPYC, AMD EPYC 9755, Intel Xeon 6975P-C).", "PBEsol search for the perfect crystal's volume, in the DFT code (1 atoms): 5 s on 8 vCPUs (AMD EPYC).", "PBEsol single points on r²SCAN's structures, in the DFT code, 3 runs (120 atoms): 678 to 1,169 s each on 16 vCPUs (AMD EPYC, AMD EPYC 9755).", "RPBE search for the perfect crystal's volume, in the DFT code (1 atoms): 5 s on 8 vCPUs (AMD EPYC).", "RPBE single points on r²SCAN's structures, in the DFT code, 3 runs (120 atoms): 773 to 960 s each on 16 vCPUs (AMD EPYC, Intel Xeon)."]}